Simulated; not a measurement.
{"material": "I-42d CdSnAs₂(110) on Fm-3m BaS(100)", "family": "junctions of semiconductors and insulators", "design": {"substrate": "BaS", "film": "CdSnAs2", "fit": 1}, "method": "One abrupt interface between two stoichiometric slabs in vacuum, at 0 K, with the film strained to the substrate. Indices are on the axes of each space group's standard setting. Each crystal was relaxed beforehand in r²SCAN+rVV10 in VASP. The learned potential PET-MAD ranked its faces and endings, and with D3 chose the arrangement, and but for magnetic metals and some other magnets set the film's thinning and inner displacements and each slab's far face, which DFT holds as they are. r²SCAN+rVV10 in our DFT code (PAW, 480 eV, dipole correction) relaxed up to 6 Å on each side of the interface, and the same atoms of each slab alone, for up to three pairs of endings. The values are those of the pair with the highest work of separation less the cost of its two cuts, which is the potential's less what the bare slabs gain in DFT. Band edges are those of the unstrained bulk crystals in HSE06, plus any spin–orbit shift from r²SCAN in VASP, lined up by the atoms' potentials in each slab's middle, and followed to the interface along any field there.", "check_against_measurements": {"summary": "The valence offsets were compared with published measurements on 103 pairs, whatever face was measured, and the conduction offsets on 40, many of them derived from measured gaps. They were 0.91 and 0.93 eV off (root mean square). Half of the valence offsets were within 0.38 eV, but 19 missed by over 1 eV, and the worst by 3.9 eV. Sorted afterwards, those with a face that is said to be made neutral by a partly filled plane, or with a warning of a field, did no better than predicting no change, and those with a gap of over 6 eV were about 1.2 eV off. The work and the dipole are unchecked. About a fifth of the library was added after this comparison: most of its magnets, ordered alloys and semimetals, every crystal of over 24 atoms, and those with Pr, Nd or a noble gas.", "properties": {"valence offset": {"bar": "missed, with a mean error in a change of 0.92 eV, against a bar of 0.35 and 1.76 for predicting no change", "least_change_taken_as_resolved": "0.95 eV"}, "conduction offset": {"bar": "missed, with a mean error in a change of 0.70 eV, against a bar of 0.35 and 1.42 for predicting no change", "least_change_taken_as_resolved": "0.95 eV"}}}, "known_limit": "Our DFT code often warns that a k-mesh, which is shifted off Γ, lacks the crystal's symmetry. For 107 bulk crystals with that warning, the HSE06 gaps were within 0.1 eV of VASP's. Its effect on the slabs is untested.", "warnings": ["Nothing tests how far the two crystals would react in time, or whether this interface could be grown. Other faces, endings or oxygen contents can give very different values."], "caution": "Some of these results are doubtful; see the notes after them.", "substrate": {"formula": "BaS", "space_group": "Fm-3m", "lattice_lengths_A": [6.388, 6.388, 6.388], "face": "(100)", "cells_in_the_ending": 1, "outer_planes_before_relaxing": "BaS, BaS at 3.2 Å", "on_the_relaxed_bare_face": "each element's outermost atom lies at a depth of 0.0 Å for Ba and 0.0 Å for S", "hse06_gap_eV": 3.07, "r2scan_rvv10_gap_without_spin_orbit_coupling_eV": 2.5, "spin_orbit_coupling_included": true, "bare_ionisation_energy_eV": 4.93, "bare_electron_affinity_eV": 1.86}, "film": {"formula": "CdSnAs2", "space_group": "I-42d", "lattice_lengths_A": [6.121, 6.121, 11.989], "face": "(110)", "cells_in_the_ending": 1, "outer_planes_before_relaxing": "CdSnAs₂, CdSnAs₂ at 2.2 Å", "on_the_relaxed_bare_face": "each element's outermost atom lies at a depth of 0.0 Å for As, 0.8 Å for Cd and 0.9 Å for Sn", "note": "The lattice lengths are the unstrained crystal's, and the bare levels the strained film's.", "hse06_gap_eV": 0.19, "r2scan_rvv10_gap_without_spin_orbit_coupling_eV": 0.05, "spin_orbit_coupling_included": true, "bare_ionisation_energy_eV": 5.15, "bare_electron_affinity_eV": 4.96}, "fit": "3 cells of CdSnAs₂(110) on 8 of BaS(100), with [1-10] along [011], in 163.2 Å² and 228 atoms; the film is strained by +4.4% and +0.5% in the plane and −1.4% along its normal", "values": {"valence_offset_eV": 1.58, "conduction_offset_eV": -1.3, "work_of_separation_J_per_m2": 0.51, "shortest_distance_across_A": 2.6, "interface_dipole_eV": 1.8, "alignment": "straddling (type I), with the lower conduction edge in CdSnAs₂ and the higher valence edge in CdSnAs₂"}, "standard_errors": {}, "definitions": {"valence_offset_eV": "The film's valence edge less the substrate's.", "conduction_offset_eV": "The film's conduction edge less the substrate's.", "work_of_separation_J_per_m2": "The energy to part the interface into two relaxed slabs, with the film still strained.", "shortest_distance_across_A": "The shortest distance between an atom of the substrate and one of the film.", "interface_dipole_eV": "How far joining raises the film's levels against the substrate's, from where a common vacuum level puts them."}, "search": ["the learned potential PET-MAD, with D3's dispersion, relaxed 32 placings, and has a work of separation of 0.54 J/m² for this one", "BaS ends, before relaxing and in one cell of its face, in BaS, BaS at 3.2 Å", "CdSnAs₂ ends, before relaxing and in one cell of its face, in CdSnAs₂, CdSnAs₂ at 2.2 Å"], "other_endings": [], "bonding": "shortest distance across 2.60 Å (Sn–S, the film's atom first); contacts within 1.17 times their covalent radii and 0.7 Å of both atoms' shortest: Sn–S 1.2 per nm² at 2.60–2.61 Å, Cd–S 0.6 per nm² at 2.74 Å, As–Ba 4.9 per nm² at 3.12–3.62 Å", "structure": {"cell_A": [[-9.034, 0.0, 0.0], [-4.517, -18.068, 0.0], [0.0, 0.0, 53.76]], "symbols": "Ba S Ba S Ba S Ba S Ba S Ba S Ba S Ba S Ba S Ba S Ba S Ba S Ba S Ba S Ba S Ba S Ba S Ba S Ba S Ba S Ba S Ba S Ba S Ba S Ba S Ba S Ba S Ba S Ba S Ba S Ba S Ba S Ba S Ba S Ba S Ba S Ba S Ba S Ba S Ba S Ba S Ba S Ba S Ba S Ba S Ba S Ba S Ba S As Cd Sn As As Cd Sn As As Cd Sn As As Cd Sn As As Cd Sn As As Cd Sn As As Cd Sn As As Cd Sn As As Cd Sn As As Cd Sn As As Cd Sn As As Cd Sn As As Cd Sn As As Cd Sn As As Cd Sn As As Cd Sn As As Cd Sn As As Cd Sn As As Cd Sn As As Cd Sn As As Cd Sn As As Cd Sn As As Cd Sn As As Cd Sn As As Cd Sn As As Cd Sn As As Cd Sn As As Cd Sn As As Cd Sn As As Cd Sn As As Cd Sn As As Cd Sn As As Cd Sn As", "substrate_atoms": 96, "positions_from_the_learned_potential_A": [[-6.77, -11.29, 6.57], [-9.03, -13.55, 6.57], [-9.03, -13.55, 9.71], [-6.77, -11.29, 9.7], [-6.78, -11.29, 12.92], [-9.03, -13.55, 12.92], [-9.03, -13.55, 16.11], [-6.78, -11.29, 16.11], [-6.78, -11.3, 19.31], [-9.04, -13.55, 19.28], [-9.02, -13.59, 22.52], [-6.79, -11.31, 22.36], [-6.77, -6.78, 6.57], [-9.03, -9.03, 6.57], [-9.03, -9.03, 9.71], [-6.77, -6.77, 9.7], [-6.78, -6.78, 12.92], [-9.03, -9.03, 12.92], [-9.03, -9.03, 16.11], [-6.78, -6.78, 16.11], [-6.77, -6.81, 19.38], [-9.02, -8.98, 19.38], [-9.08, -9.24, 22.67], [-6.75, -6.93, 22.9], [-6.77, -2.26, 6.57], [-9.03, -4.51, 6.57], [-9.03, -4.51, 9.71], [-6.77, -2.25, 9.7], [-6.78, -2.26, 12.92], [-9.03, -4.52, 12.92], [-9.03, -4.52, 16.11], [-6.78, -2.26, 16.11], [-6.78, -2.26, 19.33], [-9.06, -4.52, 19.37], [-9.02, -4.42, 22.58], [-6.78, -2.21, 22.45], [-11.29, -11.29, 6.57], [-4.51, -13.55, 6.57], [-4.51, -13.55, 9.71], [-11.29, -11.29, 9.7], [-11.29, -11.29, 12.92], [-4.52, -13.55, 12.92], [-4.52, -13.55, 16.11], [-11.29, -11.29, 16.11], [-11.29, -11.3, 19.27], [-4.51, -13.54, 19.27], [-4.53, -13.57, 22.51], [-11.26, -11.36, 22.26], [-2.26, -6.78, 6.57], [-4.51, -9.03, 6.57], [-4.51, -9.03, 9.71], [-2.26, -6.77, 9.7], [-2.26, -6.78, 12.92], [-4.52, -9.03, 12.92], [-4.52, -9.03, 16.11], [-2.26, -6.78, 16.11], [-2.26, -6.82, 19.42], [-4.54, -9.0, 19.37], [-4.46, -9.25, 22.65], [-2.29, -6.86, 22.65], [-2.26, -2.26, 6.57], [-4.51, -4.51, 6.57], [-4.51, -4.51, 9.71], [-2.26, -2.25, 9.7], [-2.26, -2.26, 12.92], [-4.52, -4.52, 12.92], [-4.52, -4.52, 16.11], [-2.26, -2.26, 16.11], [-2.26, -2.25, 19.26], [-4.5, -4.51, 19.4], [-4.54, -4.4, 22.62], [-2.25, -2.09, 23.19], [-6.77, -15.81, 6.57], [-9.03, -18.07, 6.57], [-9.03, -18.06, 9.71], [-6.77, -15.8, 9.7], [-6.78, -15.81, 12.92], [-4.52, 0.0, 12.92], [-4.52, 0.0, 16.11], [-6.78, -15.81, 16.11], [-6.77, -15.77, 19.27], [-4.49, -0.05, 19.24], [-9.09, -17.93, 22.38], [-6.76, -15.76, 22.3], [-11.29, -15.81, 6.57], [-13.55, -18.07, 6.57], [-13.55, -18.06, 9.71], [-11.29, -15.8, 9.7], [-11.29, -15.81, 12.92], [0.0, 0.0, 12.92], [0.0, 0.0, 16.11], [-11.29, -15.81, 16.11], [-11.29, -15.77, 19.28], [-0.02, -0.04, 19.26], [-13.5, -17.91, 22.41], [-11.3, -15.73, 22.34], [-9.14, -17.43, 47.19], [-2.4, -0.57, 46.4], [-6.69, -12.64, 46.38], [-4.46, -17.47, 46.95], [-6.82, -14.66, 44.74], [-9.08, -16.15, 44.84], [-4.54, -16.05, 44.74], [-2.29, -2.58, 44.7], [-4.56, -17.62, 42.59], [-6.81, -13.06, 42.57], [-2.28, -1.01, 42.59], [-9.03, -17.61, 42.59], [-2.28, -2.6, 40.49], [-4.56, -16.1, 40.44], [-9.06, -16.06, 40.46], [-6.81, -14.61, 40.43], [-9.07, -17.63, 38.34], [-2.3, -1.05, 38.33], [-6.8, -13.05, 38.32], [-4.54, -17.65, 38.29], [-6.8, -14.64, 36.22], [-9.08, -16.1, 36.17], [-4.54, -16.06, 36.19], [-2.3, -2.57, 36.16], [-4.55, -17.63, 34.08], [-6.82, -13.09, 34.06], [-2.28, -1.01, 34.05], [-9.06, -17.65, 34.02], [-2.28, -2.6, 31.95], [-4.56, -16.1, 31.91], [-9.06, -16.06, 31.92], [-6.81, -14.61, 31.89], [-9.08, -17.65, 29.84], [-2.3, -1.07, 29.78], [-6.79, -13.04, 29.8], [-4.54, -17.66, 29.8], [-6.8, -14.65, 27.71], [-9.0, -16.19, 27.67], [-4.58, -16.12, 27.68], [-2.3, -2.63, 27.64], [-4.58, -17.64, 25.57], [-6.67, -0.78, 25.87], [-2.37, -0.98, 25.59], [-8.97, -17.49, 25.45], [-9.14, -5.38, 47.19], [-6.92, -6.59, 46.4], [-6.69, -0.6, 46.38], [-4.46, -5.42, 46.95], [-6.82, -2.61, 44.74], [-9.08, -4.1, 44.84], [-4.54, -4.01, 44.74], [-6.81, -8.6, 44.7], [-4.56, -5.57, 42.59], [-6.81, -1.01, 42.57], [-6.8, -7.04, 42.59], [-9.03, -5.57, 42.59], [-6.8, -8.62, 40.49], [-4.56, -4.06, 40.44], [-9.06, -4.02, 40.46], [-6.81, -2.57, 40.43], [-9.07, -5.58, 38.34], [-6.82, -7.07, 38.33], [-6.8, -1.01, 38.32], [-4.54, -5.61, 38.29], [-6.8, -2.6, 36.22], [-9.08, -4.06, 36.17], [-4.54, -4.02, 36.19], [-6.81, -8.59, 36.16], [-4.55, -5.58, 34.08], [-6.82, -1.05, 34.06], [-6.8, -7.03, 34.05], [-9.06, -5.61, 34.02], [-6.8, -8.62, 31.95], [-4.56, -4.06, 31.91], [-9.06, -4.02, 31.92], [-6.81, -2.57, 31.89], [-9.06, -5.67, 29.88], [-6.79, -7.16, 29.71], [-6.8, -1.02, 29.79], [-4.54, -5.66, 29.82], [-6.81, -2.63, 27.72], [-9.08, -4.07, 27.84], [-4.54, -4.02, 27.78], [-6.78, -8.57, 27.4], [-4.56, -5.46, 25.63], [-2.18, -6.74, 25.42], [-6.89, -6.65, 25.52], [-9.03, -5.29, 25.58], [-4.63, -11.41, 47.19], [-11.44, -12.62, 46.4], [-2.17, -6.62, 46.38], [-8.98, -11.44, 46.95], [-2.3, -8.63, 44.74], [-4.57, -10.12, 44.84], [-9.06, -10.03, 44.74], [-11.32, -14.62, 44.7], [-9.08, -11.6, 42.59], [-2.29, -7.04, 42.57], [-11.31, -13.06, 42.59], [-4.52, -11.59, 42.59], [-11.32, -14.64, 40.49], [-9.08, -10.08, 40.44], [-4.54, -10.04, 40.46], [-2.3, -8.59, 40.43], [-4.55, -11.6, 38.34], [-11.33, -13.09, 38.33], [-2.28, -7.03, 38.32], [-9.06, -11.63, 38.29], [-2.28, -8.62, 36.22], [-4.56, -10.08, 36.17], [-9.06, -10.04, 36.19], [-11.33, -14.61, 36.16], [-9.07, -11.6, 34.08], [-2.3, -7.07, 34.06], [-11.32, -13.05, 34.05], [-4.54, -11.63, 34.02], [-11.32, -14.64, 31.95], [-9.08, -10.08, 31.91], [-4.54, -10.04, 31.92], [-2.3, -8.59, 31.89], [-4.56, -11.57, 29.76], [-11.33, -13.06, 29.83], [-2.29, -7.07, 29.73], [-9.04, -11.59, 29.73], [-2.27, -8.54, 27.5], [-4.51, -10.04, 27.58], [-9.04, -9.96, 27.63], [-11.32, -14.72, 27.67], [-9.15, -11.5, 25.47], [-6.75, -12.65, 26.05], [-11.42, -12.69, 26.1], [-4.49, -11.51, 25.3]], "relaxed_positions_A": [[-6.77, -11.29, 6.57], [-9.03, -13.55, 6.57], [-9.03, -13.55, 9.71], [-6.77, -11.29, 9.7], [-6.78, -11.29, 12.92], [-9.03, -13.55, 12.92], [-9.03, -13.55, 16.11], [-6.78, -11.29, 16.11], [-6.78, -11.3, 19.31], [-9.04, -13.55, 19.28], [-9.02, -13.59, 22.5], [-6.79, -11.32, 22.39], [-6.77, -6.78, 6.57], [-9.03, -9.03, 6.57], [-9.03, -9.03, 9.71], [-6.77, -6.77, 9.7], [-6.78, -6.78, 12.92], [-9.03, -9.03, 12.92], [-9.03, -9.03, 16.11], [-6.78, -6.78, 16.11], [-6.77, -6.8, 19.36], [-9.01, -8.98, 19.39], [-9.08, -9.24, 22.66], [-6.75, -6.92, 22.9], [-6.77, -2.26, 6.57], [-9.03, -4.51, 6.57], [-9.03, -4.51, 9.71], [-6.77, -2.25, 9.7], [-6.78, -2.26, 12.92], [-9.03, -4.52, 12.92], [-9.03, -4.52, 16.11], [-6.78, -2.26, 16.11], [-6.78, -2.25, 19.32], [-9.06, -4.52, 19.38], [-9.03, -4.4, 22.58], [-6.78, -2.21, 22.47], [-11.29, -11.29, 6.57], [-4.51, -13.55, 6.57], [-4.51, -13.55, 9.71], [-11.29, -11.29, 9.7], [-11.29, -11.29, 12.92], [-4.52, -13.55, 12.92], [-4.52, -13.55, 16.11], [-11.29, -11.29, 16.11], [-11.29, -11.3, 19.27], [-4.51, -13.54, 19.27], [-4.52, -13.57, 22.48], [-11.26, -11.36, 22.27], [-2.26, -6.78, 6.57], [-4.51, -9.03, 6.57], [-4.51, -9.03, 9.71], [-2.26, -6.77, 9.7], [-2.26, -6.78, 12.92], [-4.52, -9.03, 12.92], [-4.52, -9.03, 16.11], [-2.26, -6.78, 16.11], [-2.26, -6.82, 19.41], [-4.54, -8.99, 19.38], [-4.46, -9.24, 22.64], [-2.28, -6.86, 22.66], [-2.26, -2.26, 6.57], [-4.51, -4.51, 6.57], [-4.51, -4.51, 9.71], [-2.26, -2.25, 9.7], [-2.26, -2.26, 12.92], [-4.52, -4.52, 12.92], [-4.52, -4.52, 16.11], [-2.26, -2.26, 16.11], [-2.26, -2.25, 19.22], [-4.49, -4.51, 19.42], [-4.54, -4.39, 22.63], [-2.25, -2.1, 23.25], [-6.77, -15.81, 6.57], [-9.03, -18.07, 6.57], [-9.03, -18.06, 9.71], [-6.77, -15.8, 9.7], [-6.78, -15.81, 12.92], [-4.52, 0.0, 12.92], [-4.52, 0.0, 16.11], [-6.78, -15.81, 16.11], [-6.77, -15.77, 19.26], [-4.49, -0.05, 19.24], [-9.08, -17.93, 22.36], [-6.76, -15.77, 22.29], [-11.29, -15.81, 6.57], [-13.55, -18.07, 6.57], [-13.55, -18.06, 9.71], [-11.29, -15.8, 9.7], [-11.29, -15.81, 12.92], [0.0, 0.0, 12.92], [0.0, 0.0, 16.11], [-11.29, -15.81, 16.11], [-11.29, -15.77, 19.26], [-0.02, -0.05, 19.27], [-13.5, -17.9, 22.41], [-11.29, -15.74, 22.34], [-9.15, -17.44, 47.2], [-2.4, -0.58, 46.41], [-6.69, -12.65, 46.39], [-4.46, -17.48, 46.96], [-6.82, -14.67, 44.75], [-9.08, -16.16, 44.85], [-4.54, -16.06, 44.75], [-2.29, -2.59, 44.71], [-4.56, -17.63, 42.6], [-6.81, -13.07, 42.58], [-2.28, -1.03, 42.6], [-9.03, -17.63, 42.6], [-2.28, -2.61, 40.5], [-4.56, -16.11, 40.45], [-9.06, -16.08, 40.47], [-6.81, -14.63, 40.44], [-9.07, -17.64, 38.35], [-2.3, -1.06, 38.34], [-6.8, -13.06, 38.33], [-4.54, -17.67, 38.3], [-6.8, -14.66, 36.23], [-9.08, -16.11, 36.18], [-4.54, -16.08, 36.2], [-2.3, -2.58, 36.17], [-4.55, -17.64, 34.09], [-6.82, -13.1, 34.08], [-2.28, -1.02, 34.06], [-9.06, -17.67, 34.03], [-2.28, -2.61, 31.96], [-4.56, -16.11, 31.92], [-9.06, -16.08, 31.93], [-6.81, -14.63, 31.9], [-9.09, -17.67, 29.86], [-2.29, -1.06, 29.78], [-6.79, -13.06, 29.8], [-4.53, -17.67, 29.8], [-6.8, -14.66, 27.71], [-9.01, -16.2, 27.69], [-4.58, -16.12, 27.68], [-2.31, -2.63, 27.65], [-4.59, -17.64, 25.58], [-6.66, -0.78, 25.82], [-2.37, -0.98, 25.6], [-8.97, -17.47, 25.44], [-9.15, -5.39, 47.2], [-6.92, -6.6, 46.41], [-6.69, -0.61, 46.39], [-4.46, -5.43, 46.96], [-6.82, -2.62, 44.75], [-9.08, -4.11, 44.85], [-4.54, -4.02, 44.75], [-6.81, -8.61, 44.71], [-4.56, -5.59, 42.6], [-6.81, -1.02, 42.58], [-6.8, -7.05, 42.6], [-9.03, -5.58, 42.6], [-6.8, -8.63, 40.5], [-4.56, -4.07, 40.45], [-9.06, -4.03, 40.47], [-6.81, -2.58, 40.44], [-9.07, -5.59, 38.35], [-6.82, -7.08, 38.34], [-6.8, -1.02, 38.33], [-4.54, -5.62, 38.3], [-6.8, -2.61, 36.23], [-9.08, -4.07, 36.18], [-4.54, -4.03, 36.2], [-6.81, -8.6, 36.17], [-4.55, -5.59, 34.09], [-6.82, -1.06, 34.08], [-6.8, -7.04, 34.06], [-9.06, -5.62, 34.03], [-6.8, -8.63, 31.96], [-4.56, -4.07, 31.92], [-9.06, -4.03, 31.93], [-6.81, -2.58, 31.9], [-9.06, -5.69, 29.89], [-6.78, -7.17, 29.7], [-6.81, -1.03, 29.79], [-4.53, -5.67, 29.83], [-6.8, -2.62, 27.72], [-9.08, -4.06, 27.86], [-4.54, -4.03, 27.78], [-6.79, -8.58, 27.38], [-4.56, -5.47, 25.65], [-2.16, -6.72, 25.39], [-6.9, -6.64, 25.49], [-9.02, -5.26, 25.59], [-4.63, -11.42, 47.2], [-11.44, -12.63, 46.41], [-2.17, -6.63, 46.39], [-8.98, -11.45, 46.96], [-2.3, -8.65, 44.75], [-4.57, -10.14, 44.85], [-9.06, -10.04, 44.75], [-11.32, -14.64, 44.71], [-9.08, -11.61, 42.6], [-2.29, -7.05, 42.58], [-11.31, -13.07, 42.6], [-4.52, -11.6, 42.6], [-11.32, -14.66, 40.5], [-9.08, -10.09, 40.45], [-4.54, -10.05, 40.47], [-2.3, -8.6, 40.44], [-4.55, -11.62, 38.35], [-11.33, -13.1, 38.34], [-2.28, -7.04, 38.33], [-9.06, -11.64, 38.3], [-2.28, -8.63, 36.23], [-4.56, -10.09, 36.18], [-9.06, -10.05, 36.2], [-11.33, -14.63, 36.17], [-9.07, -11.62, 34.09], [-2.3, -7.08, 34.08], [-11.32, -13.06, 34.06], [-4.54, -11.64, 34.03], [-11.32, -14.66, 31.96], [-9.08, -10.09, 31.92], [-4.54, -10.05, 31.93], [-2.3, -8.6, 31.9], [-4.57, -11.58, 29.78], [-11.32, -13.06, 29.83], [-2.29, -7.08, 29.74], [-9.03, -11.6, 29.74], [-2.25, -8.54, 27.5], [-4.51, -10.04, 27.58], [-9.04, -9.99, 27.63], [-11.32, -14.72, 27.67], [-9.16, -11.51, 25.46], [-6.75, -12.64, 26.03], [-11.44, -12.68, 26.11], [-4.5, -11.5, 25.29]], "largest_force_eV_per_A": 0.051}, "notes_on_the_results": {"warnings": ["r²SCAN inverts CdSnAs₂'s bands, at least with spin–orbit coupling, so its shifts are those of its p and s levels at Γ, which were told apart once beforehand. Its edges are less sure for that."]}, "run_times": ["structure search with the learned potential PET-MAD and D3 (228 atoms): 355 s on 16 vCPUs (AMD EPYC).", "r²SCAN+rVV10 potentials and edges of a bulk crystal in our DFT code, 2 runs (2 to 8 atoms): 5 to 7 s each on 16 vCPUs (AMD EPYC).", "HSE06 band edges of a bulk crystal in our DFT code, 2 runs (2 to 8 atoms): 8 to 13 s each on 16 vCPUs (AMD EPYC).", "r²SCAN+rVV10 relaxation of a slab in our DFT code, 3 runs (96 to 228 atoms): 69 to 890 s each on 16 vCPUs (AMD EPYC, Intel Xeon).", "r²SCAN+rVV10 single point of a slab in our DFT code (228 atoms): 692 s on 60 vCPUs (Intel Xeon).", "r²SCAN+rVV10 single point of a slab in our DFT code, 2 runs (96 to 132 atoms): 162 to 406 s each on 16 vCPUs (Intel Xeon)."]}